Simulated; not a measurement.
{"formula": "Ge2P2Se6", "space_group": "Pc", "property": "orbital make-up of the electronic states", "method": {"name": "r²SCAN+rVV10, with Löwdin's projections of the states", "program": "our DFT code", "known_error": "In our tests on 61 crystals, our DFT code and VASP agreed within 0.05 eV on a centre and 1 point on a share nine times in ten, but another choice of orbitals often changes a share by 10 to 60% of itself, and typically moves a centre by 0.1 eV, or by 0.3 for an early metal's d and 0.7 for a metal's p."}, "notes": ["Our DFT code projects the states on free atoms' orbitals, made orthogonal by Löwdin's method, and our own script averages over energy, so counts and shares are approximate.", "A shell's centre is the mean energy of the middle 80% of its filled states, over all its element's atoms, and its marks are the means around their 10% and 90% points. Its count includes its share of the bonds, so a formally empty shell has one too.", "Energies are from the valence-band top, and states are counted down to −17 eV. A shell may have gaps between its marks, so its centre is a mean and needn't be a level. Weight in a distant band can pull a mark far out, and the centre too.", "The shares of the highest filled and the lowest empty state are means over any states that are degenerate with them. Those within 0.3 eV can differ, since a flatter band nearby can outweigh that state.", "The rest of the states lies in shells that aren't named, such as most elements' outer s, or in no orbital, as between the atoms.", "These states are calculated without spin–orbit coupling, which would split Se 4p.", "The remaining notes are on the crystal's structure and ground state.", "The gap in r²SCAN+rVV10 is typically 20 to 30% too narrow, by our tests."], "structure": {"cell": {"a": 6.723, "b": 7.695, "c": 11.939, "beta": 124.42}, "sites": [["Ge", "2a", 0, 0.1015, 0], ["Ge", "2a", 0.4909, 0.3545, 0.468], ["P", "2a", 0.6418, 0.1417, 0.2378], ["P", "2a", 0.9008, 0.3528, 0.3671], ["Se", "2a", 0.072, 0.4522, 0.2679], ["Se", "2a", 0.1574, 0.2247, 0.5624], ["Se", "2a", 0.3938, 0.249, 0.0358], ["Se", "2a", 0.4858, 0.0611, 0.3497], ["Se", "2a", 0.6631, 0.4502, 0.8634], ["Se", "2a", 0.8704, 0.0721, 0.7528]], "relaxed_in": "r²SCAN+rVV10", "starting_structure": "a guess, made by putting other elements into another crystal's structure, and relaxing or resizing it with learned potentials"}, "values": {"filled_shells": {"Ge 4s": {"electrons_per_atom": 1.9, "centre_eV": -6.38, "lower_mark_eV": -10.1, "upper_mark_eV": -0.7}, "Ge 4p": {"electrons_per_atom": 1.9, "centre_eV": null, "lower_mark_eV": null, "upper_mark_eV": -0.9}, "P 3p": {"electrons_per_atom": 3.0, "centre_eV": null, "lower_mark_eV": null, "upper_mark_eV": -2.8}, "Se 4p": {"electrons_per_atom": 4.3, "centre_eV": -2.53, "lower_mark_eV": -6.5, "upper_mark_eV": -0.6}}, "shares_within_0.3_eV_of_the_valence_band_top_percent": {"Se 4p": 76, "Ge 4s": 12, "Ge 4p": 7, "P 3p": 2, "the rest": 3}, "shares_within_0.3_eV_of_the_conduction_band_bottom_percent": {"Se 4p": 37, "Ge 4p": 28, "P 3p": 11, "the rest": 24}, "shares_of_the_highest_filled_state_percent": {"Se 4p": 72, "Ge 4s": 16, "Ge 4p": 8, "P 3p": 1, "the rest": 3}, "shares_of_the_lowest_empty_state_percent": {"Se 4p": 36, "Ge 4p": 28, "P 3p": 11, "the rest": 25}}, "ground_state": {"method": "r²SCAN+rVV10", "program": "our DFT code", "energy_above_hull_meV_per_atom": 50, "magnetic_order": "none"}, "notes_on_the_results": {"notes": ["Part of Ge 4p lies far down, among the s bands, which pull its lower mark down to −11.3 eV, and can pull its centre too, which comes out at −3.36 eV, so neither is given as a value.", "Part of P 3p lies far down, among the s bands, which pull its lower mark down to −13.4 eV, and can pull its centre too, which comes out at −6.57 eV, so neither is given as a value."]}, "run_times": {"this_property": ["Our DFT code, r²SCAN+rVV10 single point with density of states (20 atoms, 48 k-points, 432-point k-mesh for the density of states): 2.2 min on 16 vCPUs (AMD EPYC)."]}}